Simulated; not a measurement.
{"series": "Pairs of Ag on a site of Zn with a defect on a site of Zn in wurtzite ZnO, at the charge -1", "what_changes": "the partner", "about": "These values are gathered from the members' own records, and the series may have further members that aren't given here. A pair of members is compared in the methods that have both. The methods disagree on it if two put it in opposite orders, each by more than any stated margin, and it's otherwise too close to tell if one is within that margin. Signs are counted likewise. A percentage is null where the mean size is within the margin. Agreement between methods doesn't show that they're right.", "quantities": [{"quantity": "the relaxation volume with the Fermi level tied to the valence band's edge, in Å³", "methods_and_checks": ["Plane-wave PAW DFT, from supercells' stresses, with each method on its own lattice. Against measurements, and as a share of their mean size, HSE06 missed the volumes of 12 dopants in Si, Ge, GaAs and diamond by 20% on average, the pressure shifts of 16 levels in Si, Ge, GaAs and InP by 19%, and the traceless dipoles of 6 defects in Si and diamond by 26%, with every clear sign right. Most of those levels' shifts are largely the band's own. No other host was checked, and so no oxide or nitride."], "members": [{"member": "Li on a site of Zn", "HSE06": 2.7, "DD-r²SCAN": 2.4, "r²SCAN": 1.6}, {"member": "Na on a site of Zn", "HSE06": 11.2, "DD-r²SCAN": 10.6, "r²SCAN": 9.9}, {"member": "a vacancy of Zn", "HSE06": 2.9, "DD-r²SCAN": 1.2, "r²SCAN": 0.5, "HSEsol": 1.4}], "agreement": {"margin": 0.7, "all methods": {"on_each_member's_sign": {"agree": 2, "disagree": 0, "too_close_to_tell": 1}, "on_each_pair's_order": {"agree": 2, "disagree": 0, "too_close_to_tell": 1}}, "DD-r²SCAN against HSE06": {"on_each_member's_sign": {"agree": 3, "disagree": 0}, "on_each_pair's_order": {"agree": 2, "disagree": 0, "too_close_to_tell": 1}, "mean_difference": -0.867, "mean_absolute_difference_as_percent_of_the_mean_size": 15.5, "mean_absolute_difference_in_changes_between_members_as_percent_of_their_mean_size": 16.5}, "r²SCAN against HSE06": {"on_each_member's_sign": {"agree": 2, "disagree": 0, "too_close_to_tell": 1}, "on_each_pair's_order": {"agree": 2, "disagree": 0, "too_close_to_tell": 1}, "mean_difference": -1.6, "mean_absolute_difference_as_percent_of_the_mean_size": 28.6, "mean_absolute_difference_in_changes_between_members_as_percent_of_their_mean_size": 15.3}}}]}